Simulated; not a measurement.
{"material": "CaNi2Ge2", "structure_type": "space group I4/mmm", "space_group": "I4/mmm (139)", "method": "Plane-wave PAW DFT, on a perfect, fully ordered crystal. r²SCAN, PBEsol and RPBE each relaxed it at 0 K within its space group, and searched its primitive cell for a lower electronic or magnetic state. Each keeps its own lattice. The main method is r²SCAN, whose lattice and moments any further method takes, with no such search. Spin–orbit coupling is left out unless it's named. The values are thermal means at 295 K over the interpolated bands' Fermi surface, of both spins. ρλ is the resistivity times the mean free path if every state has the same path, and at equal specularity and reflection a lower one usually means that walls and grain boundaries cost less. Its mean is that of the mean conductivity. The ballistic conductance is per area of the named plane. Sheets are counted in the double-zone scheme where the space group sticks bands together. A separate HSE06 run did search for a lower state, and the doubts give its result. These values have no lab check of their own.", "conventional_cell_by_method": {"r²SCAN": {"a_A": 4.0483, "c_A": 9.9808}, "PBEsol": {"a_A": 4.028, "c_A": 9.9086}, "RPBE": {"a_A": 4.1449, "c_A": 10.1247}}, "primitive_cell_in_r²SCAN": {"vectors_A": [[-2.0241, 2.0241, 4.9904], [2.0241, -2.0241, 4.9904], [2.0241, 2.0241, -4.9904]], "fractional_sites": [["Ca", 0.0, 0.0, 0.0], ["Ni", 0.75, 0.25, 0.5], ["Ni", 0.25, 0.75, 0.5], ["Ge", 0.3681, 0.3681, 0.0], ["Ge", 0.6319, 0.6319, 0.0]]}, "doubts": ["Some of these results are doubtful; see the notes after them."], "by_method": {"r²SCAN": {"rho_lambda_1e-16_ohm_m2": {"along a": 9.04, "along c": 11.8, "mean": 9.8}, "ballistic_conductance_1e15_S_m2": {"(001)": 0.632, "(100)": 0.799, "(110)": 0.775, "(101)": 0.801, "(111)": 0.785, "mean over all planes": 0.766}, "area_of_both_spins_per_A2": 31.2, "mean_speed_1e5_m_s": 5.71, "states_per_eV_and_atom": 0.582}, "PBEsol": {"rho_lambda_1e-16_ohm_m2": {"along a": 9.0, "along c": 11.2, "mean": 9.63}, "ballistic_conductance_1e15_S_m2": {"(001)": 0.655, "(100)": 0.806, "(110)": 0.782, "(101)": 0.81, "(111)": 0.795, "mean over all planes": 0.779}, "area_of_both_spins_per_A2": 31.8, "mean_speed_1e5_m_s": 5.52, "states_per_eV_and_atom": 0.602}, "RPBE": {"rho_lambda_1e-16_ohm_m2": {"along a": 9.43, "along c": 11.7, "mean": 10.1}, "ballistic_conductance_1e15_S_m2": {"(001)": 0.635, "(100)": 0.771, "(110)": 0.748, "(101)": 0.774, "(111)": 0.758, "mean over all planes": 0.743}, "area_of_both_spins_per_A2": 30.3, "mean_speed_1e5_m_s": 5.36, "states_per_eV_and_atom": 0.639}, "r²SCAN with spin–orbit coupling": {"rho_lambda_1e-16_ohm_m2": {"along a": 9.08, "along c": 11.8, "mean": 9.84}, "ballistic_conductance_1e15_S_m2": {"(001)": 0.628, "(100)": 0.794, "(110)": 0.771, "(101)": 0.797, "(111)": 0.782, "mean over all planes": 0.762}, "area_of_both_spins_per_A2": 31.1, "mean_speed_1e5_m_s": 5.67, "states_per_eV_and_atom": 0.583}, "LAK": {"rho_lambda_1e-16_ohm_m2": {"along a": 9.05, "along c": 11.7, "mean": 9.78}, "ballistic_conductance_1e15_S_m2": {"(001)": 0.632, "(100)": 0.8, "(110)": 0.773, "(101)": 0.802, "(111)": 0.784, "mean over all planes": 0.767}, "area_of_both_spins_per_A2": 31.3, "mean_speed_1e5_m_s": 5.69, "states_per_eV_and_atom": 0.584}, "TASK": {"rho_lambda_1e-16_ohm_m2": {"along a": 9.02, "along c": 12.3, "mean": 9.9}, "ballistic_conductance_1e15_S_m2": {"(001)": 0.614, "(100)": 0.797, "(110)": 0.773, "(101)": 0.797, "(111)": 0.781, "mean over all planes": 0.758}, "area_of_both_spins_per_A2": 30.9, "mean_speed_1e5_m_s": 6.03, "states_per_eV_and_atom": 0.547}, "HSE06": {"rho_lambda_1e-16_ohm_m2": {"along a": 9.14, "along c": 11.0, "mean": 9.68}, "ballistic_conductance_1e15_S_m2": {"(001)": 0.672, "(100)": 0.8, "(110)": 0.774, "(101)": 0.806, "(111)": 0.783, "mean over all planes": 0.775}, "area_of_both_spins_per_A2": 31.6, "mean_speed_1e5_m_s": 7.47, "states_per_eV_and_atom": 0.446}}, "mean_rho_lambda": {"range_across_methods_as_percent_of_their_mean": 4.8, "over_copper's_in_the_same_functional": {"r²SCAN": 1.49, "PBEsol": 1.48, "RPBE": 1.46, "r²SCAN with spin–orbit coupling": 1.49, "LAK": 1.48, "TASK": 1.51, "HSE06": 1.47}}, "sheets_in_r²SCAN_at_0_K_with_at_least_1_percent_of_the_area": [{"copies": 1, "form": "open", "percent_of_the_area": 49.0, "mean_speed_1e5_m_s": 5.9}, {"copies": 1, "form": "open", "percent_of_the_area": 28.0, "mean_speed_1e5_m_s": 5.53}, {"copies": 1, "form": "open", "percent_of_the_area": 16.0, "mean_speed_1e5_m_s": 5.2}, {"copies": 4, "form": "closed, around holes", "percent_of_the_area": 6.7, "mean_speed_1e5_m_s": 6.0}], "percent_of_the_projected_states_within_0.1_eV_of_the_Fermi_level_in_r²SCAN": {"Ca s": 1, "Ca p": 1, "Ca d": 5, "Ni s": 3, "Ni p": 3, "Ni d": 50, "Ge s": 3, "Ge p": 34}, "notes_on_the_results": {"doubts": ["In HSE06 the program warned of a possible lower state, with a gap or unpaired spins, though true metals can get that warning too. A search of the primitive cell found one 46 meV an atom lower, with moments of up to 0.64 µB. All other HSE06 values here are of the higher state. In HSE06 the lower one's mean ρλ is 13.1e-16 Ω m², or 1.35 times the higher one's. Hybrids tend to overstate metals' magnetism, and no finer mesh was tried, so the real crystal may have no such state."]}, "run_times": ["r²SCAN relaxation of the crystal, with a search for lower electronic states, in the DFT code (5 atoms): 900 s on 32 vCPUs (Intel Xeon).", "PBEsol relaxation of the crystal, with a search for lower electronic states, in the DFT code (5 atoms): 112 s on 32 vCPUs (AMD EPYC).", "RPBE relaxation of the crystal, with a search for lower electronic states, in the DFT code (5 atoms): 263 s on 32 vCPUs (AMD EPYC 9755).", "r²SCAN Fermi surface, in the DFT code (5 atoms): 58 s on 16 vCPUs (AMD EPYC 9755).", "PBEsol Fermi surface, in the DFT code (5 atoms): 21 s on 16 vCPUs (Intel Xeon 6975P-C).", "RPBE Fermi surface, in the DFT code (5 atoms): 18 s on 16 vCPUs (Intel Xeon 6975P-C).", "r²SCAN with spin–orbit coupling Fermi surface, in the DFT code (5 atoms): 86 s on 16 vCPUs (Intel Xeon 6975P-C).", "LAK Fermi surface, in the DFT code (5 atoms): 34 s on 16 vCPUs (Intel Xeon 6975P-C).", "TASK Fermi surface, in the DFT code (5 atoms): 35 s on 16 vCPUs (Intel Xeon 6975P-C).", "HSE06 Fermi surface, in the DFT code (5 atoms): 56 s on 16 vCPUs (Intel Xeon 6975P-C).", "HSE06 Fermi surface after a search for lower electronic states, in the DFT code (5 atoms): 1,870 s on 16 vCPUs (AMD EPYC 9755)."]}